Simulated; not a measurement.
{"material": "R-3m Al₄C₃(0001) on Aem2 Bi₂TeO₅(100)", "family": "junctions of semiconductors and insulators", "design": {"substrate": "Bi2TeO5", "film": "Al4C3", "fit": 1}, "method": "One abrupt interface between two stoichiometric slabs in vacuum, at 0 K, with the film strained to the substrate. Indices are on the axes of each space group's standard setting. Each crystal was relaxed beforehand in r²SCAN+rVV10 in VASP. The learned potential PET-MAD ranked its faces and endings, and with D3 chose the arrangement, and but for magnetic metals and some other magnets set the film's thinning and inner displacements and each slab's far face, which DFT holds as they are. r²SCAN+rVV10 in our DFT code (PAW, 480 eV, dipole correction) relaxed up to 6 Å on each side of the interface, and the same atoms of each slab alone, for up to three pairs of endings. The values are those of the pair with the highest work of separation less the cost of its two cuts, which is the potential's less what the bare slabs gain in DFT. Band edges are those of the unstrained bulk crystals in HSE06, plus any spin–orbit shift from r²SCAN in VASP, lined up by the atoms' potentials in each slab's middle, and followed to the interface along any field there.", "check_against_measurements": {"summary": "The valence offsets were compared with published measurements on 103 pairs, whatever face was measured, and the conduction offsets on 40, many of them derived from measured gaps. They were 0.91 and 0.93 eV off (root mean square). Half of the valence offsets were within 0.38 eV, but 19 missed by over 1 eV, and the worst by 3.9 eV. Sorted afterwards, those with a face that is said to be made neutral by a partly filled plane, or with a warning of a field, did no better than predicting no change, and those with a gap of over 6 eV were about 1.2 eV off. The work and the dipole are unchecked. About a fifth of the library was added after this comparison: most of its magnets, ordered alloys and semimetals, every crystal of over 24 atoms, and those with Pr, Nd or a noble gas.", "properties": {"valence offset": {"bar": "missed, with a mean error in a change of 0.92 eV, against a bar of 0.35 and 1.76 for predicting no change", "least_change_taken_as_resolved": "0.95 eV"}, "conduction offset": {"bar": "missed, with a mean error in a change of 0.70 eV, against a bar of 0.35 and 1.42 for predicting no change", "least_change_taken_as_resolved": "0.95 eV"}}}, "known_limit": "Our DFT code often warns that a k-mesh, which is shifted off Γ, lacks the crystal's symmetry. For 107 bulk crystals with that warning, the HSE06 gaps were within 0.1 eV of VASP's. Its effect on the slabs is untested.", "warnings": ["Only those faces of Bi₂TeO₅ that have small cells were tried, so it may have one of lower energy.", "Nothing tests how far the two crystals would react in time, or whether this interface could be grown. Other faces, endings or oxygen contents can give very different values."], "caution": "Some of these results are doubtful; see the notes after them.", "substrate": {"formula": "Bi2TeO5", "space_group": "Aem2", "lattice_lengths_A": [11.521, 16.439, 5.494], "face": "(100)", "cells_in_the_ending": 1, "outer_planes_before_relaxing": "O₂, BiTe₂ at 0.7 Å, O₂ at 1.6 Å, O₂ at 2.3 Å", "on_the_relaxed_bare_face": "each element's outermost atom lies at a depth of 0.0 Å for O, 0.6 Å for Bi and 0.7 Å for Te", "hse06_gap_eV": 3.09, "r2scan_rvv10_gap_without_spin_orbit_coupling_eV": 2.47, "spin_orbit_coupling_included": true, "bare_ionisation_energy_eV": 6.16, "bare_electron_affinity_eV": 3.07}, "film": {"formula": "Al4C3", "space_group": "R-3m", "lattice_lengths_A": [3.33, 3.33, 24.898], "face": "(0001)", "cells_in_the_ending": 1, "outer_planes_before_relaxing": "Al, C at 0.3 Å, Al at 2.2 Å", "on_the_relaxed_bare_face": "each element's outermost atom lies at a depth of 0.0 Å for Al and 0.3 Å for C", "note": "The lattice lengths are the unstrained crystal's, and the bare levels the strained film's.", "hse06_gap_eV": 2.14, "r2scan_rvv10_gap_without_spin_orbit_coupling_eV": 1.67, "spin_orbit_coupling_included": false, "bare_ionisation_energy_eV": 4.12, "bare_electron_affinity_eV": 1.97}, "fit": "5 cells of Al₄C₃(0001) on 1 of Bi₂TeO₅(100), with [10-10] along [001], in 45.2 Å² and 169 atoms; the film is strained by −1.3% and −4.8% in the plane and +0.7% along its normal", "values": {"valence_offset_eV": 2.53, "conduction_offset_eV": 1.59, "work_of_separation_J_per_m2": 0.87, "shortest_distance_across_A": 1.96, "interface_dipole_eV": 0.49, "alignment": "staggered (type II), with the lower conduction edge in Bi₂TeO₅ and the higher valence edge in Al₄C₃"}, "standard_errors": {"valence_offset_eV": 0.2, "conduction_offset_eV": 0.2, "interface_dipole_eV": 0.2}, "definitions": {"valence_offset_eV": "The film's valence edge less the substrate's.", "conduction_offset_eV": "The film's conduction edge less the substrate's.", "work_of_separation_J_per_m2": "The energy to part the interface into two relaxed slabs, with the film still strained.", "shortest_distance_across_A": "The shortest distance between an atom of the substrate and one of the film.", "interface_dipole_eV": "How far joining raises the film's levels against the substrate's, from where a common vacuum level puts them.", "standard_errors": "Rough allowances for tied endings, a field in a slab, charge in r²SCAN's bands or a semimetal's gap on the k-mesh. They aren't statistical, and leave out the method's own error."}, "search": ["the learned potential PET-MAD, with D3's dispersion, relaxed 32 placings, and has a work of separation of 1.03 J/m² for this one", "Bi₂TeO₅ ends, before relaxing and in one cell of its face, in O₂, BiTe₂ at 0.7 Å, O₂ at 1.6 Å, O₂ at 2.3 Å", "Al₄C₃ ends, before relaxing and in one cell of its face, in Al, C at 0.3 Å, Al at 2.2 Å"], "other_endings": [], "bonding": "shortest distance across 1.96 Å (Al–O, the film's atom first); contacts within 1.17 times their covalent radii and 0.7 Å of both atoms' shortest: Al–O 4.4 per nm² at 1.96 Å", "structure": {"cell_A": [[5.494, 0.0, 0.0], [2.747, 8.22, 0.0], [0.0, 0.0, 60.48]], "symbols": "O O Bi Te Te O O O O O Bi Bi Bi O O O O O O Bi Bi Bi O O O O O Te Te Bi O O O O Bi Te Te O O O O O Bi Bi Bi O O O O O O Bi Bi Bi O O O O O Te Te Bi O O Al C Al C Al C Al Al C Al C Al C Al Al C Al C Al C Al Al C Al C Al C Al Al C Al C Al C Al Al C Al C Al C Al Al C Al C Al C Al Al C Al C Al C Al Al C Al C Al C Al Al C Al C Al C Al Al C Al C Al C Al Al C Al C Al C Al Al C Al C Al C Al Al C Al C Al C Al Al C Al C Al C Al", "substrate_atoms": 64, "positions_from_the_learned_potential_A": [[7.11, 5.81, 6.81], [1.6, 2.39, 6.81], [5.74, 4.11, 7.39], [2.98, 6.9, 7.5], [2.97, 1.32, 7.5], [4.08, 5.64, 8.35], [4.06, 2.6, 8.35], [7.61, 7.55, 9.03], [2.12, 0.67, 9.04], [6.39, 4.1, 9.33], [2.83, 4.11, 10.37], [5.72, 6.83, 10.49], [5.72, 1.39, 10.49], [7.27, 5.58, 11.54], [1.77, 2.64, 11.54], [4.1, 0.0, 11.75], [1.35, 0.0, 11.75], [4.52, 2.64, 11.96], [4.52, 5.58, 11.96], [2.98, 1.4, 13.02], [2.98, 6.82, 13.02], [5.57, 4.11, 13.14], [3.63, 4.11, 14.16], [4.87, 0.73, 14.49], [4.87, 7.49, 14.49], [1.32, 2.61, 15.17], [6.82, 5.61, 15.17], [5.77, 1.31, 16.01], [5.77, 6.91, 16.01], [2.9, 4.11, 16.09], [4.43, 2.39, 16.76], [4.43, 5.83, 16.76], [7.17, 5.83, 18.27], [1.68, 2.39, 18.27], [5.65, 4.11, 18.94], [3.03, 6.91, 19.02], [3.03, 1.31, 19.02], [4.07, 5.61, 19.86], [4.07, 2.61, 19.86], [7.62, 7.49, 20.54], [2.13, 0.73, 20.54], [6.38, 4.11, 20.87], [2.83, 4.11, 21.89], [5.73, 6.82, 22.01], [5.73, 1.4, 22.01], [7.27, 5.58, 23.07], [1.77, 2.64, 23.07], [4.1, 0.0, 23.28], [1.35, 0.0, 23.28], [4.52, 2.63, 23.53], [4.52, 5.58, 23.52], [2.96, 1.39, 24.51], [2.96, 6.82, 24.51], [5.57, 4.11, 24.67], [3.67, 4.12, 25.76], [4.77, 0.71, 26.14], [4.76, 7.52, 26.13], [1.34, 2.57, 26.7], [6.84, 5.65, 26.7], [5.78, 1.29, 27.59], [5.78, 6.94, 27.59], [2.89, 4.11, 27.64], [4.48, 2.48, 28.37], [4.49, 5.75, 28.37], [0.94, 2.47, 53.67], [4.57, 2.46, 53.39], [4.59, 2.46, 51.45], [0.91, 2.46, 50.43], [5.49, 4.11, 49.45], [5.49, 4.11, 47.54], [0.88, 2.47, 47.18], [5.5, 4.11, 45.36], [0.89, 2.47, 45.01], [0.91, 2.47, 43.1], [5.48, 4.11, 42.1], [1.81, 4.11, 41.09], [1.83, 4.11, 39.18], [5.46, 4.11, 38.83], [4.58, 5.76, 37.01], [5.47, 4.11, 36.65], [5.48, 4.11, 34.74], [4.56, 2.47, 33.78], [0.85, 2.46, 32.73], [0.88, 2.46, 30.79], [1.81, 0.82, 30.63], [3.68, 4.11, 53.67], [1.82, 4.11, 53.39], [1.84, 4.11, 51.45], [3.66, 4.11, 50.43], [2.74, 5.75, 49.45], [2.74, 5.76, 47.54], [3.63, 4.11, 47.18], [2.75, 5.76, 45.36], [3.64, 4.11, 45.01], [3.66, 4.11, 43.1], [2.74, 5.76, 42.1], [4.56, 5.76, 41.09], [4.58, 5.76, 39.18], [2.71, 5.76, 38.83], [7.33, 7.4, 37.01], [2.72, 5.76, 36.65], [2.73, 5.75, 34.74], [1.81, 4.11, 33.74], [3.66, 4.11, 32.71], [3.65, 4.11, 30.8], [4.51, 2.47, 30.29], [3.68, 7.4, 53.67], [7.32, 7.4, 53.39], [7.34, 7.4, 51.45], [3.66, 7.4, 50.43], [5.49, 0.82, 49.45], [5.49, 0.83, 47.54], [3.63, 7.4, 47.18], [5.5, 0.83, 45.36], [3.64, 7.4, 45.01], [3.66, 7.4, 43.1], [5.48, 0.82, 42.1], [1.81, 0.83, 41.09], [1.83, 0.83, 39.18], [5.46, 0.83, 38.83], [4.58, 2.47, 37.01], [5.47, 0.83, 36.65], [5.49, 0.82, 34.74], [7.31, 7.4, 33.77], [3.66, 7.37, 32.75], [3.67, 7.39, 30.84], [4.51, 5.75, 30.29], [6.43, 5.75, 53.67], [4.57, 5.75, 53.39], [4.59, 5.75, 51.45], [6.41, 5.75, 50.43], [5.49, 7.4, 49.45], [5.49, 7.4, 47.54], [6.38, 5.76, 47.18], [5.5, 7.4, 45.36], [6.38, 5.76, 45.01], [6.4, 5.76, 43.1], [5.48, 7.4, 42.1], [7.31, 7.4, 41.09], [7.32, 7.4, 39.18], [5.46, 7.4, 38.83], [1.84, 0.83, 37.01], [5.47, 7.4, 36.65], [5.49, 7.4, 34.74], [4.56, 5.75, 33.78], [6.35, 5.76, 32.73], [6.37, 5.77, 30.8], [1.78, 4.11, 30.64], [3.68, 0.82, 53.67], [1.82, 0.82, 53.39], [1.84, 0.82, 51.45], [3.66, 0.82, 50.43], [2.74, 2.46, 49.45], [2.74, 2.47, 47.54], [3.63, 0.83, 47.18], [2.75, 2.47, 45.36], [3.64, 0.83, 45.01], [3.66, 0.82, 43.1], [2.74, 2.47, 42.1], [4.56, 2.47, 41.09], [4.58, 2.47, 39.18], [2.71, 2.47, 38.83], [1.84, 4.11, 37.01], [2.72, 2.47, 36.65], [2.72, 2.48, 34.74], [1.82, 0.83, 33.76], [3.66, 0.85, 32.75], [3.67, 0.84, 30.84], [7.3, 7.41, 30.63]], "relaxed_positions_A": [[7.11, 5.81, 6.81], [1.6, 2.39, 6.81], [5.74, 4.11, 7.39], [2.98, 6.9, 7.5], [2.97, 1.32, 7.5], [4.08, 5.64, 8.35], [4.06, 2.6, 8.35], [7.61, 7.55, 9.03], [2.12, 0.67, 9.04], [6.39, 4.1, 9.33], [2.83, 4.11, 10.37], [5.72, 6.83, 10.49], [5.72, 1.39, 10.49], [7.27, 5.58, 11.54], [1.77, 2.64, 11.54], [4.1, 0.0, 11.75], [1.35, 0.0, 11.75], [4.52, 2.64, 11.96], [4.52, 5.58, 11.96], [2.98, 1.4, 13.02], [2.98, 6.82, 13.02], [5.57, 4.11, 13.14], [3.63, 4.11, 14.16], [4.87, 0.73, 14.49], [4.87, 7.49, 14.49], [1.32, 2.61, 15.17], [6.82, 5.61, 15.17], [5.77, 1.31, 16.01], [5.77, 6.91, 16.01], [2.9, 4.11, 16.09], [4.43, 2.39, 16.76], [4.43, 5.83, 16.76], [7.17, 5.83, 18.27], [1.68, 2.39, 18.27], [5.65, 4.11, 18.94], [3.03, 6.91, 19.02], [3.03, 1.31, 19.02], [4.07, 5.61, 19.86], [4.07, 2.61, 19.86], [7.62, 7.49, 20.54], [2.13, 0.73, 20.54], [6.38, 4.11, 20.87], [2.83, 4.11, 21.89], [5.73, 6.82, 22.01], [5.73, 1.4, 22.01], [7.27, 5.58, 23.07], [1.77, 2.64, 23.07], [4.1, 0.0, 23.28], [1.35, 0.0, 23.28], [4.53, 2.64, 23.51], [4.53, 5.58, 23.51], [2.98, 1.4, 24.53], [2.98, 6.82, 24.53], [5.57, 4.11, 24.68], [3.66, 4.11, 25.71], [4.8, 0.71, 26.1], [4.8, 7.51, 26.09], [1.33, 2.57, 26.68], [6.83, 5.65, 26.68], [5.78, 1.3, 27.57], [5.78, 6.93, 27.57], [2.9, 4.11, 27.63], [4.45, 2.46, 28.31], [4.45, 5.77, 28.31], [0.92, 2.46, 53.63], [4.55, 2.46, 53.35], [4.57, 2.46, 51.41], [0.9, 2.46, 50.39], [5.47, 4.11, 49.41], [5.47, 4.11, 47.5], [0.86, 2.47, 47.14], [5.48, 4.11, 45.32], [0.87, 2.47, 44.97], [0.89, 2.47, 43.06], [5.46, 4.11, 42.06], [1.8, 4.11, 41.05], [1.81, 4.11, 39.14], [5.44, 4.11, 38.79], [4.57, 5.76, 36.97], [5.45, 4.11, 36.61], [5.46, 4.11, 34.7], [4.54, 2.47, 33.71], [0.84, 2.46, 32.68], [0.86, 2.46, 30.73], [1.79, 0.81, 30.59], [3.67, 4.11, 53.63], [1.8, 4.11, 53.35], [1.82, 4.11, 51.41], [3.64, 4.11, 50.39], [2.72, 5.75, 49.41], [2.73, 5.76, 47.5], [3.61, 4.11, 47.14], [2.74, 5.76, 45.32], [3.62, 4.11, 44.97], [3.64, 4.11, 43.06], [2.72, 5.76, 42.06], [4.54, 5.76, 41.05], [4.56, 5.76, 39.14], [2.7, 5.76, 38.79], [7.31, 7.4, 36.97], [2.7, 5.76, 36.61], [2.71, 5.75, 34.7], [1.79, 4.11, 33.67], [3.64, 4.11, 32.67], [3.63, 4.11, 30.74], [4.49, 2.47, 30.26], [3.67, 7.4, 53.63], [7.3, 7.4, 53.35], [7.32, 7.4, 51.41], [3.64, 7.39, 50.39], [5.47, 0.82, 49.41], [5.47, 0.82, 47.5], [3.61, 7.4, 47.14], [5.48, 0.82, 45.32], [3.62, 7.4, 44.97], [3.64, 7.4, 43.06], [5.46, 0.82, 42.06], [1.8, 0.82, 41.05], [1.81, 0.82, 39.14], [5.44, 0.82, 38.79], [4.57, 2.47, 36.97], [5.45, 0.82, 36.61], [5.47, 0.82, 34.7], [7.29, 7.4, 33.7], [3.63, 7.37, 32.71], [3.65, 7.39, 30.79], [4.49, 5.75, 30.26], [6.41, 5.75, 53.63], [4.55, 5.75, 53.35], [4.57, 5.75, 51.41], [6.39, 5.75, 50.39], [5.47, 7.4, 49.41], [5.47, 7.4, 47.5], [6.36, 5.76, 47.14], [5.48, 7.4, 45.32], [6.37, 5.76, 44.97], [6.39, 5.76, 43.06], [5.46, 7.4, 42.06], [7.29, 7.4, 41.05], [7.3, 7.4, 39.14], [5.44, 7.4, 38.79], [1.82, 0.82, 36.97], [5.45, 7.4, 36.61], [5.47, 7.4, 34.7], [4.54, 5.75, 33.71], [6.33, 5.77, 32.68], [6.36, 5.77, 30.73], [1.76, 4.11, 30.59], [3.67, 0.82, 53.63], [1.8, 0.82, 53.35], [1.82, 0.82, 51.41], [3.64, 0.82, 50.39], [2.72, 2.46, 49.41], [2.73, 2.47, 47.5], [3.61, 0.82, 47.14], [2.74, 2.47, 45.32], [3.62, 0.82, 44.97], [3.64, 0.82, 43.06], [2.72, 2.47, 42.06], [4.54, 2.47, 41.05], [4.56, 2.47, 39.14], [2.7, 2.47, 38.79], [1.82, 4.11, 36.97], [2.7, 2.47, 36.61], [2.71, 2.48, 34.7], [1.79, 0.83, 33.7], [3.63, 0.85, 32.71], [3.65, 0.84, 30.79], [7.28, 7.41, 30.59]], "largest_force_eV_per_A": 0.012}, "notes_on_the_results": {"warnings": ["In r²SCAN's narrower gaps the two crystals' bands overlap, so charge that passes between them may make the offsets too small."]}, "run_times": ["structure search with the learned potential PET-MAD and D3 (169 atoms): 316 s on 16 vCPUs (AMD EPYC).", "r²SCAN+rVV10 potentials and edges of a bulk crystal in our DFT code, 2 runs (7 to 32 atoms): 5 to 11 s each on 16 vCPUs (AMD EPYC).", "HSE06 band edges of a bulk crystal in our DFT code (32 atoms): 25 s on 60 vCPUs (AMD EPYC).", "HSE06 band edges of a bulk crystal in our DFT code (7 atoms): 17 s on 16 vCPUs (AMD EPYC).", "r²SCAN+rVV10 relaxation of a slab in our DFT code, 3 runs (64 to 169 atoms): 45 to 396 s each on 16 vCPUs (AMD EPYC).", "r²SCAN+rVV10 single point of a slab in our DFT code, 3 runs (64 to 169 atoms): 33 to 586 s each on 16 vCPUs (AMD EPYC, Intel Xeon)."]}